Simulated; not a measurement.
{"title": "Electromigration barriers: the Al interstitial in Al2La", "crystal": {"formula": "Al2La", "structure": "C15", "space group": "Fd-3m (227)", "r²SCAN conventional cell's edges in Å, and its angles": [8.134, 8.134, 8.134, 90.0, 90.0, 90.0]}, "method": "Plane-wave PAW DFT in our DFT code, in a periodic cell of 96 sites, at the perfect crystal's lattice at 0 K, with no spin–orbit coupling or zero-point energy. The learned potential PET-MAD proposed the starting structures, and gives none of the values. Structures and vibrations are r²SCAN's, without spin, with 0.25 eV of Gaussian smearing and k-points about 0.22 Å⁻¹ apart. Energies are single points on an interpolated mesh that is three times as fine, extrapolated from 0.15 eV of smearing to none, each with a search for lower electronic and magnetic states at 0.39 Å⁻¹. PBEsol and RPBE take those structures, scaled to their own volumes of the crystal. The smooth cutoff's middle is 360 eV in r²SCAN and 360 eV in the others. Each energy is corrected to zero pressure, by r²SCAN's stress and bulk modulus.", "lab_check": "This method missed its lab check. The main method differed from the measured values of 12 energies of vacancies' formation and migration by 12% on average; 5 elements' activation energies of self-diffusion by 3% on average; 5 elements' diffusion coefficients at high temperatures by a factor of 6.9 on average (all too low); 7 tracers' activation energies in compounds by 27% on average (5 too high); and 4 tracers' diffusion coefficients in compounds by a factor of 110 on average (all too low). Those are in Al, Co, Cu, Mo, MoSi2, Ni2Si, Ni3Al, NiAl, TiAl and W, and we found no firm value for Ru, Rh or Ir. Only the compounds' tracers were outside our limits. Compounds were taken as exactly stoichiometric, though a slight excess of one element can move their energies by more than these misses.", "our_tests": "In r²SCAN, in five or six crystals of high symmetry, cells of over twice the size moved 24 single defects' formation energies by 2% on average (0.13 eV at most), and 10 vacancies' barriers by 2% (0.08 eV). One of those cells' 9 searches for an interstitial missed its lowest form, by 0.2 eV. Denser k-points moved such energies by under 1% on average, and prefactors by up to threefold. A second search, on another potential, repeated 20 of 20 defects' barriers, and VASP's single points differed on 13 by under 1% on average (0.04 eV at most). A search can still miss a lower form or route. ", "about": "As this defect travels it carries 1 Al atom with it. A migration barrier is the highest saddle of the lowest route found on which the defect advances without end, over the lowest form that has the same atoms, which needn't lie on that route. How much it carries depends on its number too, so the activation energy adds its formation energy, with atoms taken from or given to the bulk. That is an effective energy at 300 °C, with the chemical potentials that the bulk's single defects set at the exact composition. Rates are from classical harmonic transition-state theory, with the forms in equilibrium with each other, and are poor for barriers under about 0.15 eV. All methods use r²SCAN's vibrations of all the free atoms, in which any mode under 1.0 THz counts as that, but for a saddle's unstable one. Diffusion is that of a walk on the listed hops. A hop with no prefactor of its own takes that of r²SCAN's limiting one, and a form with no vibrations of its own takes the entropy of r²SCAN's lowest. The walk's count of parallel paths can be threefold off. The temperatures stand for a working chip, an accelerated test and the hottest step in making its wiring, at zero pressure. The current's force isn't calculated here. Lengths are in Å, volumes in Å³, charges in e and moments in μB. Bader charges are rough, and are left out where the program found their basins unstable.", "search": {"about": "The potential tried the extra atom's hops, alone and in exchange with a neighbour. The defect could have at most two further misplaced atoms or empty sites, within about 5 Å. It sought no saddle over 7 eV. r²SCAN screened the likely hops by single points, and refined the lowest routes by climbing-image elastic bands.", "on the potential": {"forms": 3, "elastic bands": 19}, "in r²SCAN": {"single points": 6, "relaxations": 1, "elastic bands": 1}}, "effective formation energy of its lowest form, eV": {"r²SCAN": 2.86, "PBEsol": 3.28, "RPBE": 2.84, "spread": "0.44 eV, or 15% of their mean size"}, "supercell": [[8.1341, 8.1341, 8.1341], [-8.1341, 8.1341, 8.1341], [8.1341, -8.1341, 8.1341]], "perfect crystal, in r²SCAN": {"Al": {"mean Bader charge": -0.55, "mean Bader volume": 21.9}, "La": {"mean Bader charge": 1.1, "mean Bader volume": 23.54}}, "forms, with energies over each method's lowest": [{"form": 1, "energy, eV": {"r²SCAN": 0.0, "PBEsol": 0.0, "RPBE": 0.0}, "in r²SCAN": {"parts": [{"part": "Al interstitial", "neighbours": {"Al": "4 at 2.42"}}], "other atoms far off any site, with that distance": [["Al", 0.66], ["Al", 0.66], ["Al", 0.66], ["Al", 0.66]], "structure": {"elements, in order": "Al65La32", "positions": [[0.8776, 0.8775, 1.0447], [0.8772, 3.0224, 3.1899], [3.0223, 0.8777, 3.1895], [2.6691, 2.6705, 17.6656], [5.0736, 1.0251, 5.0833], [5.0689, 3.0652, 7.1031], [7.0819, 1.0523, 7.0949], [-1.0252, 11.1946, 13.2174], [5.0977, -3.0656, 9.1359], [5.1061, -1.0528, 11.1487], [7.1179, -3.0607, 11.1762], [7.118, -1.0254, 9.1409], [9.1594, 1.0162, 9.1408], [9.1872, 3.0281, 11.1485], [11.1947, 1.0163, 11.176], [3.0655, 11.1705, 17.27], [13.2404, 1.0524, 13.2539], [5.0978, -5.0688, 7.1327], [7.118, -7.1089, 7.1277], [-1.0159, 3.0604, 13.2267], [1.025, 5.0734, 5.0834], [1.0528, 7.0812, 7.0954], [3.0655, 5.0686, 7.1036], [11.1945, -1.0254, 13.2179], [1.0526, 1.0524, 9.1733], [1.0254, 3.0603, 11.1853], [3.0608, 1.0252, 11.185], [3.0655, 3.0653, 9.1653], [5.0688, 5.0687, 9.1653], [5.0737, 7.1088, 11.1855], [7.1091, 5.0737, 11.185], [7.0817, 7.0818, 9.1734], [5.1119, 0.8769, 13.0783], [5.4658, 2.6691, 14.8697], [7.2572, 0.877, 15.2234], [7.2578, 3.0225, 13.0779], [9.1506, 5.0737, 13.2263], [1.0164, -1.0251, 7.1274], [3.0362, -3.0654, 7.1325], [3.0281, -1.0524, 5.1196], [-3.0652, 5.0983, 9.1361], [-3.0605, 7.118, 11.1762], [-1.0521, 5.1063, 11.1492], [-1.025, 7.1177, 9.1409], [1.0162, 9.1592, 9.1408], [1.016, 11.1944, 11.1761], [3.0277, 9.1862, 11.1493], [11.17, 3.0651, 17.2703], [0.8784, 5.1118, 13.0796], [0.8778, 7.2566, 15.224], [2.6707, 5.4628, 14.874], [3.022, 7.2556, 13.0801], [5.0736, 9.15, 13.2267], [-3.0655, 3.0363, 7.1326], [-1.0253, 1.0162, 7.1275], [-1.0525, 3.0278, 5.1195], [4.0703, 4.0638, 16.2691], [5.1114, 7.257, 19.4585], [7.2563, 5.1118, 19.4576], [7.257, 7.2565, 17.3127], [1.0523, 13.2404, 13.2537], [-7.1089, 7.118, 7.1276], [-5.0688, 5.0981, 7.1325], [3.0605, -1.0165, 13.2265], [5.4636, 5.465, 1.3973], [6.1081, 6.1079, 6.1419], [8.1342, 4.0671, 8.1341], [2.0264, -2.0743, 2.0408], [8.1873, -0.0533, 12.1483], [10.2086, 2.0262, 14.2276], [4.0675, -4.0673, 4.0672], [6.0599, -2.0262, 6.0931], [8.1552, -4.0671, 8.1343], [10.2228, -2.0884, 10.1131], [4.0672, 8.134, 8.1343], [-2.0747, 2.0257, 2.0412], [4.067, 4.0671, 12.2239], [6.0461, 6.0457, 14.2892], [-0.0528, -0.0527, 4.12], [2.0264, 2.0262, 6.1417], [8.112, 4.0672, 16.2686], [2.0743, -2.0264, 10.1751], [4.0672, -0.0003, 8.1343], [6.1081, 2.0262, 10.1268], [-0.0524, 8.1866, 12.1488], [2.026, 10.2087, 14.2273], [-4.0671, 4.0669, 4.0671], [-2.0262, 6.0598, 6.0935], [4.0673, 8.1125, 16.2686], [-2.026, 2.0746, 10.1752], [-0.0001, 4.0667, 8.1343], [2.0264, 6.1078, 10.1272], [0.0529, 0.0526, 12.2538], [2.0888, 2.0885, 14.2895], [-4.0668, 8.1568, 8.134], [-2.0877, 10.2218, 10.1135], [4.0671, 4.0671, 4.045]]}}}], "hops, with energies likewise": [{"hop": 1, "from form": 1, "to form": 1, "moves": ["Al goes 1.1 Å along about ⟨-111⟩, from Al's site to off the sites", "Al goes 1.1 Å along about ⟨-111⟩, from off the sites to Al's site"], "saddle, eV": {"r²SCAN": 0.14, "PBEsol": 0.14, "RPBE": 0.12}, "r²SCAN Vineyard prefactor from form 1, THz": 1.6}], "directions": {"in any direction": {"the hops in one period of r²SCAN's route, each in some orientation and sense": [1, 1], "limiting hop": {"r²SCAN": 1, "PBEsol": 1, "RPBE": 1}, "migration barrier, eV": {"r²SCAN": 0.14, "PBEsol": 0.14, "RPBE": 0.12, "spread": "0.02 eV, or 18% of their mean size"}, "activation energy, with its formation, eV": {"r²SCAN": 3.0, "PBEsol": 3.42, "RPBE": 2.96, "spread": "0.46 eV, or 15% of their mean size"}, "r²SCAN migration volume": 1.2, "rates": {"r²SCAN unstable mode, i THz": 1.9, "r²SCAN Vineyard prefactor from form 1, in the fixed cell, THz": 1.6, "prefactor with thermal expansion, as used, THz": 2.0, "log10 of the passages over one such saddle each way, per second, over the number of defects in the lowest form": {"100 °C": {"r²SCAN": 10.4, "PBEsol": 10.4, "RPBE": 10.7, "spread": 0.3}, "300 °C": {"r²SCAN": 11.0, "PBEsol": 11.1, "RPBE": 11.2, "spread": 0.2}, "400 °C": {"r²SCAN": 11.2, "PBEsol": 11.2, "RPBE": 11.4, "spread": 0.2}}}, "log10 of the defect's own diffusion coefficient at 300 °C, in cm²/s": {"r²SCAN": -4.0, "PBEsol": -4.0, "RPBE": -3.8}, "limiting saddle, in r²SCAN": {"moving atoms": [{"element": "Al", "off the straight line": 0.0, "neighbours": {"Al": "1 at 2.39, 3 at 2.47"}}, {"element": "Al", "off the straight line": 0.0, "neighbours": {"Al": "1 at 2.39, 3 at 2.47"}}], "structure": {"elements, in order": "Al65La32", "positions": [[0.9472, 0.955, 1.0353], [0.9217, 3.046, 3.1456], [3.032, 0.955, 3.1202], [2.7614, 2.8671, 17.5742], [5.0832, 1.0317, 5.0712], [5.084, 3.0504, 7.1176], [7.0891, 1.0451, 7.1111], [-1.0316, 11.1852, 13.2053], [5.0775, -3.0786, 9.1227], [5.0797, -1.1119, 11.0895], [7.1122, -3.0556, 11.1846], [7.1121, -1.0167, 9.1458], [9.151, 1.0221, 9.1458], [9.2462, 3.0546, 11.0895], [11.1899, 1.0221, 11.1846], [3.0788, 11.1909, 17.2569], [13.2246, 1.0451, 13.2465], [5.084, -5.0838, 7.1175], [7.1304, -7.1025, 7.1183], [-1.0038, 3.0511, 13.233], [1.0169, 5.0786, 5.0893], [1.112, 7.0222, 7.1218], [3.0788, 5.0555, 7.1241], [11.1899, -1.0168, 13.2235], [1.0169, 1.0182, 9.1497], [1.026, 3.0503, 11.1937], [2.9886, 0.9984, 11.1149], [3.0654, 3.0496, 9.1639], [5.0847, 5.069, 9.164], [5.0839, 7.1083, 11.1937], [7.1359, 5.1457, 11.1149], [7.1161, 7.1174, 9.1496], [4.9007, 0.7277, 12.9291], [5.7734, 2.3609, 14.5623], [7.4066, 0.7277, 15.435], [7.4066, 3.2336, 12.929], [9.2208, 5.1457, 13.1998], [1.0078, -1.0259, 7.1176], [3.0376, -3.0652, 7.1168], [3.0519, -1.0167, 5.0854], [-3.0495, 5.0967, 9.1361], [-3.0502, 7.1265, 11.1755], [-1.018, 5.0825, 11.1846], [-0.9983, 7.0477, 9.2129], [1.0866, 9.1326, 9.2129], [1.0077, 11.1845, 11.1755], [3.0518, 9.1523, 11.1847], [11.1717, 3.0496, 17.2703], [0.9472, 5.1022, 13.1563], [0.9218, 7.2125, 15.2474], [2.7614, 5.3728, 15.0685], [3.032, 7.1871, 13.1564], [5.0832, 9.1381, 13.233], [-3.0502, 3.0503, 7.1175], [-1.0316, 1.0039, 7.1183], [-1.045, 3.0438, 5.1123], [4.3947, 3.7396, 15.9409], [5.0883, 7.2125, 19.4139], [7.1793, 5.1023, 19.3884], [7.1793, 7.1871, 17.3037], [1.0169, 13.2166, 13.2196], [-7.1082, 7.1265, 7.1176], [-5.0688, 5.0967, 7.1168], [2.9886, -1.0865, 13.1998], [5.2672, 5.3729, 1.306], [6.1072, 6.1073, 6.1265], [8.1409, 4.0736, 8.1085], [2.061, -2.0292, 2.0063], [8.1369, -0.0026, 12.1988], [10.1913, 2.0278, 14.2292], [4.093, -4.0605, 4.0605], [6.075, -2.0269, 6.0943], [8.1107, -4.0613, 8.1399], [10.1652, -2.0309, 10.1705], [4.0929, 8.1276, 8.1408], [-2.0592, 2.0271, 2.0402], [4.0934, 4.0409, 12.2562], [6.0746, 6.0459, 14.261], [-0.0273, -0.0044, 4.0946], [2.027, 2.0271, 6.1265], [8.0794, 4.0409, 16.2423], [2.0293, -2.0608, 10.1405], [4.0607, -0.0065, 8.1086], [6.1064, 2.0278, 10.1444], [-0.0272, 8.1615, 12.197], [2.027, 10.1934, 14.2284], [-4.0735, 4.0413, 4.0606], [-2.0277, 6.077, 6.095], [4.0615, 8.1577, 16.2741], [-2.0269, 2.0593, 10.1744], [0.0067, 4.0412, 8.1408], [2.061, 6.0733, 10.1722], [0.0046, 0.0274, 12.2287], [2.0884, 2.0597, 14.261], [-4.0407, 8.1889, 8.1081], [-2.0596, 10.1938, 10.1131], [4.0615, 4.0728, 4.0907]]}}}}, "for reference, copper's vacancy, calculated alike": {"migration barrier, eV": {"r²SCAN": 0.81, "PBEsol": 0.82, "RPBE": 0.69}, "activation energy, with its formation, eV": {"r²SCAN": 1.96, "PBEsol": 2.07, "RPBE": 1.68}}, "run_times": ["r²SCAN relaxation of the crystal, and its stresses in each functional, in our DFT code (6 atoms): 45 s on 16 vCPUs (AMD EPYC).", "r²SCAN relaxation in our DFT code (96 atoms): 11 s on 16 vCPUs (AMD EPYC).", "r²SCAN single point, with a search for lower electronic states, in our DFT code, 3 runs (96 to 97 atoms): 13 to 17 s each on one H200.", "PBEsol single point, with a search for lower electronic states, in our DFT code, 3 runs (96 to 97 atoms): 10 to 11 s each on one H200.", "RPBE single point, with a search for lower electronic states, in our DFT code, 3 runs (96 to 97 atoms): 10 to 15 s each on one H200.", "r²SCAN vibrations in our DFT code, 4 runs (96 to 97 atoms): 12 to 55 s each on one H200.", "search for forms and paths on a learned potential (97 atoms): 366 s on 16 vCPUs (AMD EPYC).", "r²SCAN single points on proposed structures in our DFT code (97 atoms): 11 s on one H200.", "r²SCAN relaxation in our DFT code (97 atoms): 8 s on one H200.", "r²SCAN climbing-image elastic band in our DFT code (97 atoms): 20 s on one H200."]}